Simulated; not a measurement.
{"formula": "RaGdAgS3", "space_group": "C2/m", "property": "band gap", "method": {"name": "HSE06, without phonons or spin–orbit coupling", "program": "dft", "known_error": "In our tests on 80 compounds of Cu or Ag, HSE06 missed the measured gap by 0.35 eV on average, and was usually too narrow."}, "notes": ["HSE06 with spin–orbit coupling isn't set up here for magnets.", "Spin–orbit coupling, which is left out, may change this gap.", "Coordinates of k are in the reciprocal axes of the conventional cell.", "The remaining notes are on the crystal's structure and ground state.", "Nearly all the compounds of Ra from which the hull is built are copies of like elements' compounds, so a missing competing phase is likelier than usual.", "r²SCAN+rVV10 can choose the wrong magnetic order, or give one to a crystal that really has none."], "caution": "The crystal's structure or ground state is in some doubt; see the notes after the results.", "structure": {"cell": {"a": 17.692, "b": 4.117, "c": 8.652, "beta": 102.72}, "sites": [["Ag", "4i", 0.0182, 0, 0.7084], ["Ra", "4i", 0.3638, 0, 0.9299], ["Gd", "4i", 0.3374, 0, 0.4212], ["S", "2a", 0, 0, 0], ["S", "2d", 0, 0.5, 0.5], ["S", "4i", 0.1748, 0, 0.3702], ["S", "4i", 0.174, 0, 0.7977]], "relaxed_in": "r²SCAN+rVV10", "starting_structure": "a guess, made by putting other elements into another crystal's structure, with its cell estimated from like compounds, by learned potentials and a fit to DFT's volumes"}, "values": {"band_gap_eV": 2.01, "gap_type": "indirect", "valence_top_at": "Γ", "conduction_bottom_at": "zone-boundary point k = (1, 0, 0)", "least_direct_gap_eV": 2.05, "least_direct_gap_at": "zone-boundary point k = (1, 0, 0)", "band_gap_with_spin_orbit_eV": null}, "ground_state": {"method": "r²SCAN+rVV10", "program": "dft", "energy_above_hull_meV_per_atom": 16, "band_gap_eV": 1.4, "magnetic_order": "antiferromagnetic"}, "notes_on_the_results": {"notes": ["The remaining notes are on the crystal's structure and ground state.", "A further run with spin–orbit coupling ended with markedly other moments than the ground state's, which may or may not be the coupling's doing."]}, "run_times": {"this_property": ["HSE06 single point with band energies (12 atoms, 25 k-points, bands at 6 k-points, spin-polarised): 53 s on 32 vCPUs (Intel Xeon)."]}}